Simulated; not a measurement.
{"property": "nucleation of a metal on a surface: a small cluster, flat against heaped", "metal": "Fe", "atoms": 5, "substrate": "monolayer 1T-PtSe₂", "series": ["Fe clusters on monolayer 1T-PtSe₂, by the number of atoms", "Clusters of 5 atoms on monolayer 1T-PtSe₂, by the metal", "Clusters of 5 Fe atoms, by the substrate"], "slab": "It's one free-standing layer. Its cell has 48 atoms.", "method": "Plane-wave PAW DFT, with a dipole correction, a 2×2 k-mesh and 0.03 eV of Gaussian smearing, from which the energies are extrapolated to none. r²SCAN+rVV10 (cutoff 570 eV) chose the structures. PBEsol (420 eV) and rev-vdW-DF2 (420 eV) relaxed those again wherever they give a value, with no wider search. Each of these has its own lattice constant. In the DFT code each final energy had a search for lower electronic states with collinear spins, which doesn't try every magnetic order. There is no spin–orbit, zero-point or thermal term, and no vibrations were calculated. The free atom is in each method's lowest state, which needn't be the real atom's.", "search": "The learned potentials PET-MAD-S v1.6.0 and PET-OMat-S v1.0.0 (with D3) and a third one relaxed 470 random, grown and altered starts, and any that split or came within 4.3 Å of its periodic image was dropped. r²SCAN+rVV10 at 450 eV on a 1×1 k-mesh shifted off Γ began to relax 27 of their low structures, and went on with 9, of which 4 had the full settings. A potential also chose some of the relaxations' steps, but every structure here ends on DFT's own forces (at most 0.06 eV/Å, or 0.08 in the other relaxed methods).", "definitions": "A cluster is heaped if an atom sits on top of others, or stands over 1.2 Å above one and clearly further from the slab, so an upright one counts. Any other is called flat, and can be tilted, puckered or even three-dimensional. Either may be a saddle. One under which a bond of the slab has parted counts apart, as reacted. Reactions, alloying and defects weren't searched for. But for their difference, the energies are of the lower of flat and heaped, and a positive binding is a gain.", "known_errors": "This method missed our own marks against measurements. In r²SCAN+rVV10, dimers' binding on metals had a median error of 47% (0.09 eV; always guessing the measured median gives 34%), too strong in 6 of 14, with the right sign in 10 of 11 changes over 0.1 eV. Lone atoms' binding, nearly all on metals, had a median error of 26% (0.53 eV; always guessing the measured median gives 15%), too strong in 21 of 26, with the right sign in 48 of 62 changes over 0.1 eV. Whether the flat cluster of six is the lower gave the observed wetting in 50 of 59 pairs, and wrongly said 'wets' in 9 and 'does not wet' in 0, while guessing that metals alone are wetted gets 50. No nitride, silica or passivated face was among these. A search of twice the effort from another seed, on 25 random pairs of this sort, ended over 0.1 eV lower for 8 of 129 structures and as much higher for 1 (by at most 1.2 eV, or 11% of that one's binding against free atoms). It found 6 forms that the first hadn't, and missed 3. With a denser mesh (and a metal one layer thicker) or a wider sheet, the binding per atom of 12 clusters of four against free atoms moved by at most 0.09 eV (2%). Heaped less flat moved by at most 0.11 eV (10% of its mean size), but for one case whose new search missed the lowest heap, by 2.0 eV.", "doubts": ["Some of these results are doubtful; see the notes after them."], "note": "Its flat form's atoms differ in height by 1.5 Å, so that form isn't a level layer.", "energies_eV": {"heaped less flat, for the whole cluster (positive if flat is lower)": {"r²SCAN+rVV10": -0.27, "PBEsol": -0.33, "rev-vdW-DF2": -0.28}, "binding per atom, against lone adatoms": {"r²SCAN+rVV10": 0.79, "PBEsol": 0.84, "rev-vdW-DF2": 0.82}, "binding of the last atom, against a lone adatom": {"r²SCAN+rVV10": 1.17, "PBEsol": 1.16}, "energy per atom over the bulk metal": {"r²SCAN+rVV10": 1.92, "PBEsol": 1.98, "rev-vdW-DF2": 1.87}, "binding per atom, against free atoms": {"r²SCAN+rVV10": 2.97, "PBEsol": 3.67, "rev-vdW-DF2": 3.16}}, "agreement_on_the_sign": {"heaped less flat, for the whole cluster (positive if flat is lower)": "all 3 methods agree", "binding per atom, against lone adatoms": "all 3 methods agree"}, "reacted_over_the_lowest_intact_in_r²SCAN+rVV10_eV": -6.59, "structures_in_r²SCAN+rVV10": {"surface_cell_ang": [[14.74, 0.0], [7.37, 12.76]], "flat": {"shape": "three-dimensional", "raised_atoms": 0, "distances_between_neighbours_ang": [2.32, 2.32, 2.37, 2.37, 2.37, 2.38, 2.39], "each_atom's_nearest_in_the_slab_ang": ["Se 2.46, Se 2.47, Se 2.60, Pt 2.79", "Se 2.44", "Se 2.39, Se 2.48, Se 2.62, Pt 2.64", "Se 2.51", "Se 2.44"], "heights_over_the_clean_slab's_highest_atom_but_H_ang": [1.48, 2.39, 1.19, 2.69, 2.27], "largest_move_of_a_slab_atom_but_H_ang": 0.59, "bader_charge_e": 1.64, "atoms'_Hirshfeld_moments_muB": [3.2, 3.3, 3.1, 3.2, 3.3], "moment_of_the_cell_muB": 16.0, "highest_filled_and_lowest_empty_level_on_the_mesh_from_the_vacuum_eV": [-4.32, -4.18], "binding_within_the_cluster_lifted_off_and_frozen_eV": 9.37, "binding_of_that_frozen_cluster_to_the_slab_eV": 5.19, "distance_to_its_periodic_image_ang": 10.9, "atoms_from_its_middle_ang": ["Fe 2.03 0.74 -0.52", "Fe 1.09 -1.26 0.39", "Fe -1.85 0.89 -0.82", "Fe 0.00 0.76 0.69", "Fe -1.27 -1.14 0.26"], "nearest_slab_atoms_ang": ["Se 0.15 2.01 -1.49", "Se -1.95 -1.41 -2.06", "Se 1.77 -1.41 -1.96", "Se 3.69 1.83 -1.97", "Se -3.80 1.81 -2.04", "Pt -2.01 0.74 -3.44", "Pt 1.78 0.79 -3.30"]}, "heaped": {"shape": "three-dimensional", "raised_atoms": 1, "distances_between_neighbours_ang": [2.35, 2.35, 2.38, 2.38, 2.39, 2.41, 2.42, 2.42, 2.73], "each_atom's_nearest_in_the_slab_ang": ["Se 2.46, Se 2.46", "Se 2.42", "Se 2.46, Se 2.46", "Se 2.40, Se 2.40", "Se 3.89"], "heights_over_the_clean_slab's_highest_atom_but_H_ang": [1.43, 2.29, 1.42, 1.49, 3.32], "largest_move_of_a_slab_atom_but_H_ang": 0.18, "bader_charge_e": 1.57, "atoms'_Hirshfeld_moments_muB": [2.9, 3.3, 2.9, 3.0, 3.4], "moment_of_the_cell_muB": 15.3, "work_function_eV": 4.05, "binding_within_the_cluster_lifted_off_and_frozen_eV": 10.71, "binding_of_that_frozen_cluster_to_the_slab_eV": 4.12, "distance_to_its_periodic_image_ang": 11.7, "atoms_from_its_middle_ang": ["Fe 1.36 0.16 -0.56", "Fe 0.00 1.86 0.30", "Fe -1.36 0.15 -0.57", "Fe 0.00 -1.85 -0.50", "Fe 0.00 -0.32 1.33"], "nearest_slab_atoms_ang": ["Se 1.95 -1.82 -1.91", "Se -1.94 -1.82 -1.91", "Se 0.00 1.51 -2.09", "Pt -1.87 0.31 -3.40", "Pt 1.87 0.31 -3.40", "Se -3.62 1.34 -1.94", "Se 3.63 1.34 -1.94", "Pt 0.00 -2.87 -3.29"]}, "reacted": {"shape": "planar", "distances_between_neighbours_ang": [2.4, 2.4, 2.51, 2.52, 2.71, 2.71, 2.86], "each_atom's_nearest_in_the_slab_ang": ["Se 2.34, Se 2.35, Se 2.40, Pt 2.67", "Se 2.36, Se 2.56, Se 2.59, Pt 2.62", "Se 2.48, Pt 2.66, Pt 2.66, Se 2.73, Se 2.74", "Se 2.36, Se 2.56, Se 2.59, Pt 2.62", "Se 2.34, Se 2.35, Se 2.40, Pt 2.67"], "heights_over_the_clean_slab's_highest_atom_but_H_ang": [-0.59, -0.41, -0.6, -0.42, -0.6], "slab_bonds_parted": {"Pt–Se": 7}, "largest_move_of_a_slab_atom_but_H_ang": 1.56, "bader_charge_e": 3.69, "atoms'_Hirshfeld_moments_muB": [3.0, 3.0, 3.3, 3.0, 3.0], "moment_of_the_cell_muB": 16.0, "highest_filled_and_lowest_empty_level_on_the_mesh_from_the_vacuum_eV": [-4.88, -4.82], "distance_to_its_periodic_image_ang": 9.3, "atoms_from_its_middle_ang": ["Fe 0.67 2.75 -0.07", "Fe 1.78 0.63 0.11", "Fe -0.73 0.42 -0.07", "Fe 0.34 -1.84 0.10", "Fe -2.05 -1.95 -0.07"], "nearest_slab_atoms_ang": ["Se -3.26 -0.15 0.80", "Se -1.50 2.90 0.80", "Se -1.05 -3.86 0.88", "Se 2.82 2.84 0.88", "Se 0.57 -0.33 1.90", "Se -2.94 -2.56 -2.21", "Se 0.74 3.83 -2.21", "Se 0.96 -2.69 -2.27", "Se 2.81 0.52 -2.27", "Pt 2.74 -1.58 -0.92", "Pt 0.51 1.25 -2.28", "Pt -0.83 -1.07 -2.28", "Pt -3.15 1.82 -0.80", "Pt -4.81 -1.45 -0.79", "Pt -1.15 4.89 -0.78", "Se 4.46 -0.50 0.54", "Pt -2.91 -4.69 -0.74", "Pt 2.61 4.87 -0.74", "Se 2.67 -3.62 0.54", "Se -1.81 1.04 -2.80", "Pt 4.46 1.69 -0.71", "Pt 0.77 -4.70 -0.71", "Se -4.77 -3.60 0.54", "Se 0.73 5.93 0.54"]}}, "lone_adatom": {"binding_against_the_free_atom_eV": {"r²SCAN+rVV10": 2.18, "PBEsol": 2.83, "rev-vdW-DF2": 2.34}, "in_r²SCAN+rVV10": {"each_atom's_nearest_in_the_slab_ang": ["Se 2.42, Se 2.42, Se 2.43, Pt 2.75"], "heights_over_the_clean_slab's_highest_atom_but_H_ang": [1.27], "largest_move_of_a_slab_atom_but_H_ang": 0.15, "bader_charge_e": 0.65, "atoms'_Hirshfeld_moments_muB": [3.1], "moment_of_the_cell_muB": 3.5, "work_function_eV": 4.25}}, "free_atom's_unpaired_electrons": {"r²SCAN+rVV10": 4.0, "PBEsol": 4.0, "rev-vdW-DF2": 4.0, "HSE06+D3(BJ)": 4.0}, "bulk_metal_cohesive_energy_eV": {"r²SCAN+rVV10": 4.88, "PBEsol": 5.66, "rev-vdW-DF2": 5.03}, "clean_slab_in_r²SCAN+rVV10": {"band_edges_from_the_vacuum_on_a_3x3_mesh_through_Gamma_eV": [-5.95, -4.36]}, "other_runs": "Those of the lone adatom, the clean slab and the other references are in this pair's record of two atoms, and each smaller cluster's in its own.", "notes_on_the_results": {"doubts": ["With 2 Fe, a flat structure that was about 0.6 eV lower on the rough settings didn't keep that form as it was relaxed further. So the flat one that is left lies high, and the energies that would rest on it are left out.", "With 1, 2, 3, 4 and 5 Fe a reacted structure lies lower in r²SCAN+rVV10, so the intact ones that the energies use are only metastable.", "The program questioned the state or energy of the flat cluster of 4 in HSE06+D3(BJ) (dispersion_reference_change) and the heaped cluster of 4 in HSE06+D3(BJ) (dispersion_reference_change)."]}, "run_times": ["relaxations with a learned potential, and not DFT, 5 runs (53 atoms): 1 to 29 s each on one shared H100.", "search for a cluster's structures on the learned potential PET-MAD-S v1.6.0 (53 atoms): 210 s on 8 vCPUs (Intel Xeon).", "search for a cluster's structures on the learned potential PET-OMat-S v1.0.0 (53 atoms): 403 s on 8 vCPUs (AMD EPYC).", "r²SCAN+rVV10 points of a first look at a cluster, in the DFT code, 11 runs (53 atoms): 11 to 24 s each on one H100.", "r²SCAN+rVV10 points of a first look at a cluster (first steps chosen on PET-MAD-S v1.6.0, corrected to them), in the DFT code, 10 runs (53 atoms): 19 to 29 s each on one H100.", "r²SCAN+rVV10 points of a first look at a cluster (first steps chosen on PET-OMat-S v1.0.0, corrected to them), in the DFT code, 6 runs (53 atoms): 17 to 26 s each on one H100.", "r²SCAN+rVV10 points that relax a cluster, in the DFT code, 4 runs (53 atoms): 18 to 22 s each on one H100.", "r²SCAN+rVV10 points that relax a cluster (first steps chosen on PET-OMat-S v1.0.0, corrected to them), in the DFT code, 5 runs (53 atoms): 22 to 49 s each on one H100.", "r²SCAN+rVV10 points that relax a cluster, with the search for lower states, in the DFT code, 3 runs (53 atoms): 80 to 86 s each on one H100.", "r²SCAN+rVV10 points that relax a cluster, with the search for lower states (first steps chosen on PET-OMat-S v1.0.0, corrected to them), in the DFT code (53 atoms): 73 s on one H100.", "PBEsol points that relax a cluster, with the search for lower states, in the DFT code, 2 runs (53 atoms): 40 to 42 s each on one H100.", "rev-vdW-DF2 points that relax a cluster, with the search for lower states, in the DFT code, 2 runs (53 atoms): 50 to 57 s each on one H100.", "r²SCAN+rVV10 single points of a cluster lifted off its slab, with the search for lower states, in the DFT code, 2 runs (5 atoms): 26 to 37 s each on one H100."]}